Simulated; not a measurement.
{"title": "Ordered monolayers of R–NH₂ (R = dodecyl) on bare NiAl(110)", "method": "Plane-wave PAW DFT in VASP 6.6.1, at 0 K with no vibrations. rev-vdW-DF2 relaxed the structures, and r²SCAN+rVV10, optB88-vdW and BEEF-vdW are single points on those. The three vdW-DFs use VASP's recommended PAW datasets at 500 eV, and r²SCAN+rVV10 harder ones at 600 eV. The single points have real-space projectors, a dipole correction and on a metal a finer mesh of k-points than the relaxations. Smearing is Gaussian, of 0.15 eV on a metal and otherwise 0.03, and energies are extrapolated to none. At each density, rigid molecules with extended chains were packed from random starts, the learned potential PET-MAD-S with D3 relaxed and varied the best of those, and DFT relaxed the lowest few. The free molecule is the lowest of up to four conformers, with its chain extended.", "known_errors": "This kind of calculation missed our marks against measured monolayers, each of which was compared at its measured density, or else at the one with the lowest energy per molecule. For 33 layers the change of work function was off by 0.5 to 0.6 eV (69 to 87%, by the functional), mostly too negative, which is about as poor as guessing one value. Only 8 of those were measured from a clean face, and there rev-vdW-DF2 was off by 0.4 eV (56%). The tilts of 22 were off by 23° (109%), mostly too large. The thicknesses of 13 were off by 18%, and the densities of 18 by 19%, both mostly too small. The energies are unchecked. A second, harder search of 55 random layers found a packing over 0.1 eV lower for 3 of them, by up to 0.3 eV (16%). It moved their changes of work function, which depend strongly on the packing, by about 0.14 eV (12%) on average, and by up to 1.6 eV. Finer k-points moved 16 layers' energies by at most 0.02 eV (0.3% on average). The layer is a perfect crystal with at most three molecules in its cell, on a flat face. So small a cell can space the heads unevenly, which overstates a layer's crowding. A real layer has disordered chains, domains and pinholes, and may rebuild the face, as thiolates do on Cu, Ag and Au by binding adatoms. The search started from the stated form of the head, with acidic protons free to move, so another form may be lower. No barrier to forming the layer, or to its falling apart, was calculated. The energies leave out the entropy that a gas loses on binding, and any solvent, so they don't by themselves say which density forms. ", "face": {"name": "bare NiAl(110)", "made": "The slab was cut from the bulk crystal, with 4 atomic layers. The lowest 2 are held at the bulk's places. It keeps the lattice constants of r²SCAN+rVV10, and was relaxed again in each layer's own cell."}, "molecule": {"formula": "C₁₂H₂₇N", "smiles": "NCCCCCCCCCCCC", "R": "dodecyl"}, "equation": "R–NH₂ → RNH₂*", "notation": "* marks what is on the face, and a negative energy is downhill from the clean face and the gas. A tilt is from the face's normal, and the thickness runs from the clean face's highest atom to each molecule's highest, both other than H, and is averaged over the cell's molecules. The change of work function is that of the vacuum level over the face, against that under the slab.", "layers": [{"molecules_per_nm²": 4.33, "area_per_molecule_Å²": 23.1, "molecules_in_the_cell": 1, "k_points": "9×9", "energy_of_the_equation_per_molecule_eV": {"rev-vdW-DF2": -1.7, "r²SCAN+rVV10": -1.71, "optB88-vdW": -2.1, "BEEF-vdW": -1.28}, "energy_per_area_in_rev-vdW-DF2_eV_per_nm²": -7.4, "change_of_work_function_eV": {"rev-vdW-DF2": -2.9, "r²SCAN+rVV10": -3.05, "optB88-vdW": -2.91, "BEEF-vdW": -2.9}, "work_function_of_the_clean_slab_eV": {"rev-vdW-DF2": 4.95, "r²SCAN+rVV10": 4.9, "optB88-vdW": 4.92, "BEEF-vdW": 4.93}, "tilt_of_each_tail_degrees": [39], "thickness_Å": 14.0, "gauche_bonds_within_the_cell's_tails": 0, "each_molecule's_bonds_to_the_face_Å": ["N–Al 2.14"], "packings_relaxed_with_the_potential": 80, "DFT's_other_packings_above_it_eV_per_molecule": [0.01, 0.08]}, {"molecules_per_nm²": 3.46, "area_per_molecule_Å²": 28.9, "molecules_in_the_cell": 2, "k_points": "4×8", "energy_of_the_equation_per_molecule_eV": {"rev-vdW-DF2": -1.75, "r²SCAN+rVV10": -1.82, "optB88-vdW": -2.15, "BEEF-vdW": -1.18}, "energy_per_area_in_rev-vdW-DF2_eV_per_nm²": -6.0, "change_of_work_function_eV": {"rev-vdW-DF2": -2.5, "r²SCAN+rVV10": -2.62, "optB88-vdW": -2.5, "BEEF-vdW": -2.5}, "work_function_of_the_clean_slab_eV": {"rev-vdW-DF2": 4.92, "r²SCAN+rVV10": 4.87, "optB88-vdW": 4.9, "BEEF-vdW": 4.91}, "tilt_of_each_tail_degrees": [55, 55], "thickness_Å": 11.1, "gauche_bonds_within_the_cell's_tails": 0, "each_molecule's_bonds_to_the_face_Å": ["N–Al 2.14", "N–Al 2.13"], "packings_relaxed_with_the_potential": 80, "DFT's_other_packings_above_it_eV_per_molecule": [0.07, 0.15]}], "between_the_densities": {"molecules_per_nm²_with_the_lowest_energy_per_molecule": {"rev-vdW-DF2": 3.46, "r²SCAN+rVV10": 3.46, "optB88-vdW": 3.46, "BEEF-vdW": 4.33}, "one_density_is_within_0.05_eV_of_the_lowest_in_every_method": false, "energy_of_each_added_molecule_eV": {"from 3.46 to 4.33 per nm²": {"rev-vdW-DF2": -1.5, "r²SCAN+rVV10": -1.3, "optB88-vdW": -1.9, "BEEF-vdW": -1.7}}, "note": "An added molecule's energy is a small difference between two layers, which magnifies their errors several times."}, "structure_of_one_layer": {"molecules_per_nm²": 4.33, "cell_Å": [[-2.857, 4.041, 0.0], [-2.857, -4.041, 0.0], [0.0, 0.0, 42.0]], "atoms_Å": ["Ni -2.86 2.02 1.00 held", "Al -4.29 0.00 1.00 held", "Ni 0.00 0.00 3.02 held", "Al -1.43 -2.02 3.02 held", "Ni -2.88 -2.02 5.05", "Al -1.43 -0.01 5.04", "Ni -2.84 -0.01 6.97", "Al -1.42 2.01 7.33", "Ni -2.86 -2.02 1.00 held", "Al -1.43 0.00 1.00 held", "Ni -2.86 0.00 3.02 held", "Al -1.43 2.02 3.02 held", "Ni -2.84 2.02 5.05", "Al -4.29 0.01 5.06", "Ni -0.02 -0.01 6.96", "Al -1.43 -2.05 7.16", "N -7.21 2.30 9.45", "C -7.10 1.16 10.39", "C -5.79 1.19 11.18", "C -5.75 2.27 12.26", "C -4.48 2.20 13.12", "C -4.44 3.27 14.22", "C -3.21 3.16 15.12", "C -3.16 4.23 16.21", "C -1.95 4.09 17.13", "C -1.88 5.16 18.22", "C -0.68 5.00 19.16", "C -0.62 6.05 20.27", "C 0.58 5.86 21.19", "H -6.50 3.03 9.60", "H -8.12 2.78 9.51", "H -7.96 1.16 11.09", "H -7.16 0.24 9.78", "H -5.65 0.20 11.66", "H -4.95 1.31 10.47", "H -5.83 3.27 11.81", "H -6.63 2.16 12.92", "H -4.40 1.20 13.58", "H -3.59 2.31 12.47", "H -5.36 3.19 14.84", "H -4.48 4.27 13.76", "H -2.30 3.22 14.50", "H -3.20 2.16 15.59", "H -3.15 5.24 15.73", "H -4.08 4.19 16.81", "H -1.02 4.13 16.52", "H -1.96 3.09 17.60", "H -1.86 6.17 17.76", "H -2.82 5.13 18.82", "H 0.25 5.04 18.56", "H -0.71 3.99 19.61", "H -0.59 7.06 19.81", "H -1.56 6.01 20.86", "H 1.53 5.92 20.63", "H 0.61 6.63 21.98", "H 0.55 4.87 21.69"]}, "run_times": ["rev-vdW-DF2 relaxation of a molecule in VASP, with the learned potential PET-MAD-S choosing the steps, 2 runs (40 atoms): 335 to 375 s each on 32 vCPUs (AMD EPYC).", "single points of a molecule in VASP, in rev-vdW-DF2, optB88-vdW, BEEF-vdW (40 atoms): 439 s on 32 vCPUs (AMD EPYC).", "single points of a molecule in VASP, in r²SCAN+rVV10 (40 atoms): 391 s on 32 vCPUs (AMD EPYC).", "search over packings with the learned potential PET-MAD-S and D3 (56 atoms): 261 s on 16 vCPUs (AMD EPYC).", "rev-vdW-DF2 relaxation in VASP, with the learned potential PET-MAD-S choosing the steps, 6 runs (56 to 120 atoms): 937 to 4,119 s each on 32 vCPUs (AMD EPYC, Intel Xeon).", "rev-vdW-DF2 relaxation in VASP, with the learned potential PET-MAD-S choosing the steps, 6 runs (16 to 40 atoms): 409 to 1,402 s each on 16 vCPUs (AMD EPYC, Intel Xeon).", "single points in VASP, in rev-vdW-DF2, optB88-vdW, BEEF-vdW, 4 runs (56 to 120 atoms): 1,218 to 7,248 s each on 32 vCPUs (AMD EPYC, Intel Xeon).", "single points in VASP, in rev-vdW-DF2, optB88-vdW, BEEF-vdW, 4 runs (16 to 40 atoms): 1,307 to 3,992 s each on 16 vCPUs (AMD EPYC).", "single points in VASP, in r²SCAN+rVV10, 4 runs (16 to 120 atoms): 2,711 to 12,110 s each on 32 vCPUs (AMD EPYC, Intel Xeon).", "single points in VASP, in rev-vdW-DF2, with spin, 2 runs (56 to 120 atoms): 640 to 3,192 s each on 32 vCPUs (AMD EPYC).", "search over packings with the learned potential PET-MAD-S and D3 (120 atoms): 421 s on 32 vCPUs (Intel Xeon)."]}